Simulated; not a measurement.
{"material": "amorphous Ge₂₃Se₇₇", "family": "chalcogenide glasses", "design": {"Ge": 23, "As": 0, "Sb": 0, "Si": 0, "Ga": 0, "chalcogens": {"Se": 100}}, "nominal_atomic_percent": {"Ge": 23, "Se": 77.0}, "method": "One small cell of this glass, which a learned potential quenched from the melt. r²SCAN-D3 in the DFT code relaxed the atoms without spin, in a cell whose volume the potential had set, and HSE06 was run on the result. A gap lies between a cell's highest filled and lowest empty levels at Γ. The gap without tail states leaves about four orbitals per hundred atoms out of each band. The formation energy is from the elements' crystals, with no correction. The quench is many orders of magnitude faster than any real melt's, and the glass has no hydrogen or pores, so a deposited film may be denser or lighter. This composition may crystallise or unmix when it is really melted. In tests r²SCAN-D3 lowered the potential's resting cells by 20 to 75 meV/atom, so the potential's structures are approximate.", "check_against_measurements": "None of these values has been checked against measurements.", "atoms_in_the_cell": {"Ge": 18, "Se": 61}, "shows_crystalline_order": false, "formation_energy_ev_per_atom": -0.121, "r2scan_gap_ev": 1.503, "r2scan_gap_without_tail_states_ev": 1.764, "hse06_gap_ev": 2.126, "hse06_gap_without_tail_states_ev": 2.401, "relaxation": {"converged": true, "steps": 14, "energy_change_ev": -1.323, "largest_force_left_ev_per_angstrom": 0.049}, "structure_from_the_learned_potential": {"cubic_cell_side_angstrom": 13.753, "positions_angstrom": {"Ge": [[2.322, 7.437, 13.616], [3.762, 12.831, 11.708], [8.723, 10.485, 9.687], [6.536, 9.536, 6.94], [0.568, 12.239, 6.313], [2.783, 0.603, 8.681], [10.057, 7.199, 10.051], [10.947, 6.211, 3.655], [5.063, 7.926, 1.717], [8.446, 11.593, 12.57], [3.816, 11.807, 6.137], [7.732, 6.192, 7.387], [8.676, 7.236, 1.756], [4.317, 6.552, 8.009], [1.312, 10.535, 12.039], [3.722, 4.361, 1.184], [9.256, 2.974, 8.609], [11.209, 3.202, 11.555]], "Se": [[2.009, 10.464, 6.853], [8.222, 8.119, 6.076], [12.101, 11.455, 6.611], [5.945, 13.539, 11.065], [7.885, 0.951, 6.015], [13.316, 8.24, 5.208], [1.996, 6.397, 7.421], [3.542, 2.793, 8.012], [11.383, 1.94, 8.248], [12.063, 10.158, 4.658], [6.775, 2.578, 1.54], [4.518, 8.233, 13.188], [5.274, 5.69, 2.429], [7.749, 6.64, 9.717], [4.954, 3.373, 9.8], [7.125, 9.011, 2.161], [13.286, 11.669, 10.911], [11.993, 1.268, 10.43], [8.498, 6.43, 13.265], [3.259, 10.746, 10.732], [12.317, 4.762, 0.727], [12.38, 12.781, 12.765], [4.921, 8.799, 8.512], [8.985, 3.628, 10.875], [7.323, 9.784, 11.496], [0.694, 8.243, 12.08], [10.861, 8.084, 2.209], [1.563, 11.479, 0.477], [3.7, 12.472, 0.318], [12.742, 4.991, 11.209], [8.713, 5.452, 3.35], [5.893, 0.968, 3.012], [3.212, 13.349, 4.38], [11.585, 6.755, 5.89], [7.522, 1.367, 8.295], [3.14, 3.911, 4.798], [9.344, 4.549, 6.82], [5.046, 2.748, 13.734], [10.556, 9.201, 8.901], [4.353, 5.589, 10.213], [11.126, 2.818, 0.15], [2.035, 6.004, 5.114], [0.63, 0.41, 7.682], [5.455, 10.472, 5.035], [4.625, 12.968, 8.059], [6.914, 13.291, 13.224], [0.953, 12.764, 4.028], [9.722, 12.354, 10.755], [10.366, 7.581, 12.395], [1.55, 7.82, 2.092], [11.926, 10.932, 0.39], [2.254, 5.104, 13.228], [2.297, 3.184, 2.73], [11.813, 5.783, 9.182], [9.601, 11.032, 0.844], [2.256, 0.748, 11.013], [7.621, 11.455, 7.836], [12.544, 4.544, 3.054], [6.059, 2.1, 5.066], [5.682, 5.351, 6.517], [3.356, 9.051, 2.97]]}}, "structure_relaxed_by_dft": {"cubic_cell_side_angstrom": 13.753, "positions_angstrom": {"Ge": [[2.329, 7.336, 13.554], [3.805, 12.619, 11.558], [8.757, 10.557, 9.839], [6.609, 9.626, 6.893], [0.483, 12.247, 6.211], [2.646, 0.667, 8.721], [9.987, 7.177, 10.234], [10.87, 6.104, 3.652], [4.996, 7.881, 1.79], [8.327, 11.773, 12.646], [3.785, 11.921, 6.122], [7.776, 6.269, 7.458], [8.568, 7.085, 1.802], [4.32, 6.638, 8.021], [1.286, 10.423, 12.088], [3.803, 4.282, 1.141], [9.392, 3.024, 8.6], [11.438, 3.048, 11.509]], "Se": [[2.011, 10.528, 6.785], [8.255, 8.152, 6.08], [12.022, 11.573, 6.644], [5.918, 13.333, 10.778], [8.01, 0.973, 5.979], [13.093, 8.439, 4.942], [2.109, 6.383, 7.098], [2.945, 2.964, 8.23], [11.59, 2.228, 8.15], [11.779, 10.347, 4.649], [6.998, 2.57, 1.496], [4.494, 8.207, 13.259], [5.243, 5.628, 2.472], [7.697, 6.637, 9.798], [4.622, 3.576, 9.8], [7.079, 8.9, 2.232], [12.988, 11.411, 11.298], [12.114, 1.197, 10.196], [8.43, 6.117, 13.373], [3.055, 10.61, 10.564], [12.336, 4.757, 0.682], [12.56, 12.72, 13.17], [4.995, 8.9, 8.446], [9.177, 3.513, 10.912], [7.425, 9.8, 11.66], [0.702, 8.105, 12.032], [10.738, 7.988, 2.196], [1.847, 11.407, 0.424], [4.079, 12.174, 0.111], [12.858, 4.928, 11.106], [8.624, 5.344, 3.419], [6.138, 0.913, 2.974], [3.053, 13.509, 4.465], [11.642, 6.81, 5.812], [7.657, 1.434, 8.216], [2.992, 3.521, 4.741], [9.394, 4.654, 6.82], [5.281, 2.819, 13.701], [10.567, 9.183, 9.168], [4.045, 5.775, 10.25], [11.557, 2.543, 0.064], [2.675, 5.933, 4.912], [0.646, 0.491, 7.462], [5.583, 10.791, 5.061], [4.578, 13.204, 7.989], [6.79, 13.57, 12.955], [0.947, 12.618, 3.905], [9.696, 12.481, 10.854], [10.311, 7.322, 12.569], [1.62, 7.604, 2.065], [11.501, 11.17, 0.825], [2.358, 4.99, 13.145], [2.199, 3.211, 2.584], [11.748, 5.826, 9.284], [9.285, 11.88, 1.067], [2.22, 0.558, 11.061], [7.678, 11.462, 7.932], [12.631, 4.641, 2.969], [5.989, 1.944, 5.032], [5.745, 5.369, 6.658], [3.278, 8.979, 3.017]]}}, "run_times": ["a learned potential's quench at 0.5 K/ps in LAMMPS, 4 melts to a run, 4 runs (400 atoms): 5,763 to 5,833 s each on 4 vCPUs (AMD EPYC).", "a learned potential's quench of 6 small cells in LAMMPS (79 atoms): 194 s on 4 vCPUs (AMD EPYC).", "r²SCAN-D3 relaxation, 6 runs (79 to 81 atoms): 131 to 389 s each on 16 vCPUs (AMD EPYC, Intel Xeon).", "r²SCAN-D3 single point, 6 runs (79 to 81 atoms): 7 to 13 s each on 16 vCPUs (AMD EPYC, Intel Xeon).", "HSE06 single point, 6 runs (79 to 81 atoms): 31 to 54 s each on 16 vCPUs (AMD EPYC, Intel Xeon)."]}